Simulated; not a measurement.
{"material": "C2/m TaAs₂(20-1) on Pca2₁ HfO₂(100)", "family": "metals on semiconductors and insulators", "design": {"substrate": "HfO2 Pca2_1", "film": "TaAs2", "fit": 1}, "method": "One abrupt interface between two stoichiometric slabs in vacuum, at 0 K, with the film strained to the substrate. Indices are on the axes of each space group's standard setting. Each crystal was relaxed beforehand in r²SCAN+rVV10 in VASP. The learned potential PET-MAD ranked its faces and endings, and with D3 chose the arrangement, and but for magnetic metals and some other magnets set the film's thinning and inner displacements and each slab's far face, which DFT holds as they are. r²SCAN+rVV10 in our DFT code (PAW, 480 eV, dipole correction) relaxed up to 6 Å on each side of the interface, and the same atoms of each slab alone, for up to three pairs of endings. The values are those of the pair with the highest work of separation less the cost of its two cuts, which is the potential's less what the bare slabs gain in DFT. Band edges are those of the unstrained bulk crystals in HSE06, plus any spin–orbit shift from r²SCAN in VASP, lined up by the atoms' potentials in each slab's middle, and followed to the interface along any field there.", "check_against_measurements": {"summary": "The barriers were compared with published measurements on 249 pairs, whatever face was measured and with a pair's two barriers related by its measured gap, and were 0.45 eV off for electrons and 0.53 for holes (root mean square), with the largest misses on wide gaps. Their differences between two substrates under one metal beat predicting none, though for electrons only narrowly without the gaps of over 5 eV, but those between two metals on one substrate didn't: they were 0.44 eV off against 0.38, though 70% of those measured at 0.2 eV or more had the right sign. The works were compared with those of 62 pairs, mostly from liquid drops on ceramics or glass and then raised by 28% (the median by which the solid metals' calculated surface energies exceed their liquids' measured surface tensions), and were 0.76 J/m² too high on average, most of all on nitrides, SiC and diamond, and their differences were worse than predicting none (1.04 against 0.54 J/m²). The dipole is unchecked. Where two metals' barriers were calculated to differ by 0.65 eV or more, the measured difference was typically a third of that, so a ranking of metals is the calculation's, and may not hold in real contacts. The 25 electron barriers that were calculated at 0.6 eV or less, with 1.5 eV or more for holes, were 0.5 eV too low on average. About a fifth of the library was added after this comparison: most of its magnets, ordered alloys and semimetals, every crystal of over 24 atoms, and those with Pr, Nd or a noble gas. Eleven electron barriers with those metals, seven of them Cr's, were then 0.77 eV off, or 0.43 without Cr on BN, which was 2.2 eV too low. Three more were stopped unfinished.", "properties": {"electron barrier": {"bar": "missed, with an error in a change of substrate of 0.63 eV, against a bar of 0.40 and 1.31 for predicting no change", "least_change_taken_as_resolved": "0.65 eV"}, "hole barrier": {"bar": "missed, with an error in a change of substrate of 0.80 eV, against a bar of 0.40 and 1.71 for predicting no change", "least_change_taken_as_resolved": "0.8 eV"}}, "failed": {"a barrier's change between two metals on one substrate": "an error of 0.44 eV, against a bar of 0.40 and 0.38 for predicting no change", "work of separation": "an error in a change of 1.04 J/m², against a bar of 0.45 and 0.54 for predicting no change"}}, "known_limit": "Against measurements of liquid metals on crystals with a gap, this method's works of separation did worse than predicting no change. They are those of ideal, clean faces, and can be many times the measured ones, above all on diamond, SiC and nitrides.", "warnings": ["Nothing tests how far the two crystals would react in time, or whether this interface could be grown. Other faces, endings or oxygen contents can give very different values."], "caution": "Some of these results are doubtful; see the notes after them.", "substrate": {"formula": "HfO2", "space_group": "Pca2_1", "lattice_lengths_A": [5.223, 5.015, 5.037], "face": "(100)", "cells_in_the_ending": 1, "outer_planes_before_relaxing": "O, O at 0.5 Å, Hf at 1.1 Å, Hf at 1.4 Å (the cut goes through a plane of O₂, and leaves it partly filled, with O)", "on_the_relaxed_bare_face": "each element's outermost atom lies at a depth of 0.0 Å for O and 0.9 Å for Hf", "hse06_gap_eV": 6.04, "r2scan_rvv10_gap_without_spin_orbit_coupling_eV": 4.95, "spin_orbit_coupling_included": true, "bare_ionisation_energy_eV": 8.76, "bare_electron_affinity_eV": 2.72}, "film": {"formula": "TaAs2", "space_group": "C2/m", "lattice_lengths_A": [9.348, 3.406, 7.78], "face": "(20-1)", "cells_in_the_ending": 1, "outer_planes_before_relaxing": "As₂, Ta at 0.8 Å, Ta at 1.9 Å, As₂ at 2.6 Å", "on_the_relaxed_bare_face": "each element's outermost atom lies at a depth of 0.0 Å for As and 0.9 Å for Ta", "note": "The lattice lengths are the unstrained crystal's, and the bare levels the strained film's.", "bare_work_function_eV": 5.05}, "fit": "4 cells of TaAs₂(20-1) on 4 of HfO₂(100), with [010] along [011], in 101.0 Å² and 240 atoms; the film is strained by +4.7% and +4.2% in the plane and −1.7% along its normal", "values": {"electron_barrier_eV": 1.81, "hole_barrier_eV": 4.23, "work_of_separation_J_per_m2": 1.28, "shortest_distance_across_A": 1.96, "interface_dipole_eV": 0.52}, "standard_errors": {}, "definitions": {"electron_barrier_eV": "The substrate's conduction edge less the Fermi level.", "hole_barrier_eV": "The Fermi level less the substrate's valence edge.", "work_of_separation_J_per_m2": "The energy to part the interface into two relaxed slabs, with the film still strained.", "shortest_distance_across_A": "The shortest distance between an atom of the substrate and one of the film.", "interface_dipole_eV": "How far joining raises the film's levels against the substrate's, from where a common vacuum level puts them."}, "search": ["the learned potential PET-MAD, with D3's dispersion, relaxed 32 placings, and has a work of separation of 1.42 J/m² for this one", "HfO₂ ends, before relaxing and in one cell of its face, in O, O at 0.5 Å, Hf at 1.1 Å, Hf at 1.4 Å (the cut goes through a plane of O₂, and leaves it partly filled, with O)", "TaAs₂ ends, before relaxing and in one cell of its face, in As₂, Ta at 0.8 Å, Ta at 1.9 Å, As₂ at 2.6 Å"], "other_endings": [], "bonding": "shortest distance across 1.96 Å (As–O, the film's atom first); contacts within 1.17 times their covalent radii and 0.7 Å of both atoms' shortest: As–O 2.0 per nm² at 1.96 Å, Ta–O 4.0 per nm² at 2.10–2.20 Å, As–Hf 8.9 per nm² at 2.88–3.23 Å", "structure": {"cell_A": [[5.015, 5.037, 0.0], [-10.029, 10.074, 0.0], [0.0, 0.0, 44.8]], "symbols": "O O Hf Hf O O O O Hf Hf O O O O Hf Hf O O O O Hf Hf O O O O Hf Hf O O O O Hf Hf O O O O Hf Hf O O O O Hf Hf O O O O Hf Hf O O O O Hf Hf O O O O Hf Hf O O O O Hf Hf O O O O Hf Hf O O O O Hf Hf O O O O Hf Hf O O O O Hf Hf O O O O Hf Hf O O O O Hf Hf O O O O Hf Hf O O O O Hf Hf O O O O Hf Hf O O O O Hf Hf O O O O Hf Hf O O O O Hf Hf O O O O Hf Hf O O O O Hf Hf O O O O Hf Hf O O O O Hf Hf O O As As Ta Ta As As As As Ta Ta As As As As Ta Ta As As As As Ta Ta As As As As Ta Ta As As As As Ta Ta As As As As Ta Ta As As As As Ta Ta As As As As Ta Ta As As As As Ta Ta As As As As Ta Ta As As As As Ta Ta As As", "substrate_atoms": 168, "positions_from_the_learned_potential_A": [[0.01, 8.85, 6.88], [-2.55, 6.16, 7.07], [-3.81, 7.57, 7.81], [-1.22, 4.99, 8.0], [-2.29, 8.47, 8.68], [-4.93, 6.32, 8.93], [-4.91, 8.83, 9.47], [-2.28, 5.88, 9.81], [-1.2, 7.55, 10.41], [-3.84, 5.01, 10.73], [-2.84, 8.31, 11.3], [-0.18, 6.3, 11.72], [-0.19, 8.81, 12.03], [-2.87, 5.73, 12.52], [-3.85, 7.56, 13.04], [-1.17, 5.04, 13.38], [-2.15, 8.25, 13.89], [-4.81, 6.3, 14.43], [-4.81, 8.82, 14.59], [-2.15, 5.73, 15.13], [-1.17, 7.56, 15.65], [-3.85, 5.04, 15.99], [-2.87, 8.25, 16.51], [-0.2, 6.3, 17.04], [-0.2, 8.82, 17.2], [-2.87, 5.73, 17.74], [-3.85, 7.56, 18.26], [-1.17, 5.04, 18.6], [-2.15, 8.25, 19.12], [-4.81, 6.28, 19.65], [-4.81, 8.8, 19.87], [-2.18, 5.77, 20.38], [-1.16, 7.53, 20.87], [-3.85, 5.03, 21.23], [-2.72, 8.34, 21.86], [-0.17, 6.31, 22.25], [-0.11, 8.83, 22.74], [-2.78, 5.83, 23.04], [-3.68, 7.59, 23.59], [-1.09, 5.05, 23.77], [-2.5, 8.89, 24.68], [-5.1, 6.71, 24.79], [-5.0, 8.85, 6.88], [-2.55, 11.2, 7.07], [-3.81, 12.61, 7.81], [-1.22, 10.03, 8.0], [-7.31, 8.47, 8.68], [-4.93, 11.36, 8.93], [-4.91, 13.87, 9.47], [-2.28, 10.92, 9.81], [-6.21, 7.55, 10.41], [-3.84, 10.05, 10.73], [-7.85, 8.31, 11.3], [-5.2, 6.3, 11.72], [-5.21, 8.81, 12.03], [-2.87, 10.77, 12.52], [-3.85, 12.6, 13.04], [-1.17, 10.08, 13.38], [-7.16, 8.25, 13.89], [-4.81, 11.34, 14.43], [-4.81, 13.85, 14.59], [-2.15, 10.77, 15.13], [-6.18, 7.56, 15.65], [-3.85, 10.08, 15.99], [-7.88, 8.25, 16.51], [-5.22, 6.3, 17.04], [-5.22, 8.82, 17.2], [-2.87, 10.77, 17.74], [-3.85, 12.6, 18.26], [-1.17, 10.08, 18.6], [-7.16, 8.25, 19.12], [-4.82, 11.32, 19.66], [-4.81, 13.84, 19.93], [-2.19, 10.81, 20.37], [-6.16, 7.53, 20.88], [-3.85, 10.05, 21.23], [-7.58, 8.66, 21.79], [-5.16, 6.25, 22.23], [-5.1, 8.68, 22.54], [-2.82, 10.89, 22.95], [-4.22, 12.07, 23.87], [-1.13, 10.23, 23.84], [-7.66, 8.16, 24.34], [-5.14, 10.3, 24.68], [-5.0, 13.89, 6.88], [-7.57, 11.2, 7.07], [1.2, 2.53, 7.81], [-6.24, 10.03, 8.0], [2.72, 3.43, 8.68], [0.08, 1.29, 8.93], [0.11, 3.79, 9.47], [-7.29, 10.92, 9.81], [-6.21, 12.59, 10.41], [-8.85, 10.05, 10.73], [2.18, 3.27, 11.3], [-5.2, 11.33, 11.72], [-5.21, 13.85, 12.03], [-7.88, 10.77, 12.52], [1.17, 2.52, 13.04], [-6.18, 10.08, 13.38], [2.87, 3.21, 13.89], [0.2, 1.26, 14.43], [0.2, 3.78, 14.59], [-7.16, 10.77, 15.13], [-6.18, 12.6, 15.65], [-8.86, 10.08, 15.99], [2.15, 3.21, 16.51], [-5.22, 11.34, 17.04], [-5.22, 13.85, 17.2], [-7.88, 10.77, 17.74], [1.17, 2.52, 18.26], [-6.18, 10.08, 18.6], [2.87, 3.21, 19.12], [0.17, 1.26, 19.63], [0.21, 3.77, 19.86], [-7.26, 10.91, 20.32], [-6.16, 12.56, 20.89], [-8.89, 10.14, 21.19], [2.42, 3.49, 21.89], [-5.3, 11.18, 22.23], [-5.17, 13.59, 22.79], [-8.08, 11.0, 23.03], [0.37, 1.97, 23.86], [-6.71, 9.62, 23.52], [1.63, 3.34, 24.71], [4.13, 5.71, 24.82], [0.01, 3.82, 6.88], [2.46, 6.16, 7.07], [1.2, 7.57, 7.81], [3.79, 4.99, 8.0], [-2.29, 3.43, 8.68], [0.08, 6.32, 8.93], [0.11, 8.83, 9.47], [2.74, 5.88, 9.81], [-1.2, 2.52, 10.41], [1.18, 5.01, 10.73], [-2.84, 3.27, 11.3], [-0.18, 1.26, 11.72], [-0.19, 3.77, 12.03], [2.15, 5.73, 12.52], [1.17, 7.56, 13.04], [3.85, 5.04, 13.38], [-2.15, 3.21, 13.89], [0.2, 6.3, 14.43], [0.2, 8.82, 14.59], [2.87, 5.73, 15.13], [-1.17, 2.52, 15.65], [1.17, 5.04, 15.99], [-2.87, 3.21, 16.51], [-0.2, 1.26, 17.04], [-0.2, 3.78, 17.2], [2.15, 5.73, 17.74], [1.17, 7.56, 18.26], [3.85, 5.04, 18.6], [-2.15, 3.21, 19.12], [0.17, 6.3, 19.65], [0.18, 8.81, 19.91], [2.78, 5.81, 20.28], [-1.18, 2.51, 20.85], [1.18, 5.04, 21.2], [-2.84, 3.28, 21.79], [-0.34, 1.14, 22.14], [-0.13, 3.69, 22.52], [2.19, 5.81, 22.92], [1.34, 7.55, 23.57], [3.17, 4.27, 23.72], [-1.9, 3.24, 24.3], [0.44, 6.02, 24.72], [-2.0, 6.5, 37.92], [0.68, 3.83, 37.66], [-1.94, 3.92, 37.04], [-7.74, 12.26, 36.1], [-0.39, 2.34, 35.53], [-1.32, 5.81, 35.22], [-7.56, 12.07, 33.37], [-0.96, 2.91, 33.14], [-1.12, 5.6, 32.56], [0.59, 1.36, 31.51], [0.43, 4.04, 30.93], [-3.02, 4.96, 30.7], [0.85, 1.18, 28.81], [-0.1, 4.57, 28.6], [-2.88, 4.72, 28.02], [1.54, 3.12, 26.89], [-1.15, 3.24, 26.65], [-2.21, 6.42, 26.15], [-5.77, 12.79, 37.92], [-3.08, 10.12, 37.66], [-5.7, 10.22, 37.04], [-1.47, 8.48, 36.1], [-4.15, 8.64, 35.53], [-5.08, 12.1, 35.22], [-1.29, 8.3, 33.37], [-4.72, 9.2, 33.14], [-4.88, 11.9, 32.56], [-3.17, 7.66, 31.51], [-3.33, 10.34, 30.93], [-6.75, 11.27, 30.7], [-3.03, 7.39, 28.8], [-3.82, 10.85, 28.51], [-6.54, 11.13, 28.01], [-2.38, 9.1, 26.84], [-5.06, 9.56, 26.49], [-5.79, 12.99, 26.12], [0.5, 9.01, 37.92], [3.19, 6.35, 37.66], [0.57, 6.44, 37.04], [-5.23, 14.77, 36.1], [2.12, 4.86, 35.53], [1.19, 8.32, 35.22], [-5.05, 14.59, 33.37], [1.55, 5.43, 33.14], [1.39, 8.12, 32.56], [3.1, 3.88, 31.51], [2.93, 6.56, 30.93], [-0.5, 7.48, 30.7], [3.35, 3.71, 28.81], [2.36, 7.06, 28.62], [-0.37, 7.26, 28.01], [4.02, 5.6, 26.94], [1.19, 5.79, 26.5], [0.33, 9.0, 26.07], [-8.27, 10.27, 37.92], [-5.59, 7.6, 37.66], [-3.2, 12.74, 37.04], [-3.98, 5.96, 36.1], [-1.64, 11.16, 35.53], [-7.59, 9.58, 35.22], [-3.8, 5.78, 33.37], [-2.21, 11.72, 33.14], [-7.38, 9.38, 32.56], [-0.67, 10.18, 31.51], [-5.84, 7.82, 30.93], [-4.25, 13.79, 30.69], [-0.52, 9.92, 28.78], [-6.36, 8.39, 28.61], [-4.02, 13.64, 28.0], [-4.91, 6.74, 26.91], [-2.59, 11.83, 26.51], [-8.3, 10.53, 26.15]], "relaxed_positions_A": [[0.01, 8.85, 6.88], [-2.55, 6.16, 7.07], [-3.81, 7.57, 7.81], [-1.22, 4.99, 8.0], [-2.29, 8.47, 8.68], [-4.93, 6.32, 8.93], [-4.91, 8.83, 9.47], [-2.28, 5.88, 9.81], [-1.2, 7.55, 10.41], [-3.84, 5.01, 10.73], [-2.84, 8.31, 11.3], [-0.18, 6.3, 11.72], [-0.19, 8.81, 12.03], [-2.87, 5.73, 12.52], [-3.85, 7.56, 13.04], [-1.17, 5.04, 13.38], [-2.15, 8.25, 13.89], [-4.81, 6.3, 14.43], [-4.81, 8.82, 14.59], [-2.15, 5.73, 15.13], [-1.17, 7.56, 15.65], [-3.85, 5.04, 15.99], [-2.87, 8.25, 16.51], [-0.2, 6.3, 17.04], [-0.2, 8.82, 17.2], [-2.87, 5.73, 17.74], [-3.85, 7.56, 18.26], [-1.17, 5.04, 18.6], [-2.15, 8.25, 19.12], [-4.79, 6.28, 19.63], [-4.8, 8.8, 19.86], [-2.16, 5.75, 20.37], [-1.14, 7.53, 20.88], [-3.82, 5.01, 21.23], [-2.71, 8.31, 21.85], [-0.17, 6.28, 22.24], [-0.12, 8.81, 22.7], [-2.77, 5.79, 23.01], [-3.64, 7.56, 23.61], [-1.1, 5.01, 23.78], [-2.5, 8.92, 24.65], [-5.09, 6.71, 24.75], [-5.0, 8.85, 6.88], [-2.55, 11.2, 7.07], [-3.81, 12.61, 7.81], [-1.22, 10.03, 8.0], [-7.31, 8.47, 8.68], [-4.93, 11.36, 8.93], [-4.91, 13.87, 9.47], [-2.28, 10.92, 9.81], [-6.21, 7.55, 10.41], [-3.84, 10.05, 10.73], [-7.85, 8.31, 11.3], [-5.2, 6.3, 11.72], [-5.21, 8.81, 12.03], [-2.87, 10.77, 12.52], [-3.85, 12.6, 13.04], [-1.17, 10.08, 13.38], [-7.16, 8.25, 13.89], [-4.81, 11.34, 14.43], [-4.81, 13.85, 14.59], [-2.15, 10.77, 15.13], [-6.18, 7.56, 15.65], [-3.85, 10.08, 15.99], [-7.88, 8.25, 16.51], [-5.22, 6.3, 17.04], [-5.22, 8.82, 17.2], [-2.87, 10.77, 17.74], [-3.85, 12.6, 18.26], [-1.17, 10.08, 18.6], [-7.16, 8.25, 19.12], [-4.8, 11.31, 19.64], [-4.81, 13.84, 19.9], [-2.17, 10.79, 20.34], [-6.14, 7.52, 20.9], [-3.83, 10.03, 21.25], [-7.53, 8.69, 21.73], [-5.14, 6.23, 22.21], [-5.07, 8.67, 22.53], [-2.79, 10.92, 22.9], [-4.16, 12.07, 23.9], [-1.12, 10.22, 23.84], [-7.69, 8.28, 24.26], [-5.11, 10.28, 24.69], [-5.0, 13.89, 6.88], [-7.57, 11.2, 7.07], [1.2, 2.53, 7.81], [-6.24, 10.03, 8.0], [2.72, 3.43, 8.68], [0.08, 1.29, 8.93], [0.11, 3.79, 9.47], [-7.29, 10.92, 9.81], [-6.21, 12.59, 10.41], [-8.85, 10.05, 10.73], [2.18, 3.27, 11.3], [-5.2, 11.33, 11.72], [-5.21, 13.85, 12.03], [-7.88, 10.77, 12.52], [1.17, 2.52, 13.04], [-6.18, 10.08, 13.38], [2.87, 3.21, 13.89], [0.2, 1.26, 14.43], [0.2, 3.78, 14.59], [-7.16, 10.77, 15.13], [-6.18, 12.6, 15.65], [-8.86, 10.08, 15.99], [2.15, 3.21, 16.51], [-5.22, 11.34, 17.04], [-5.22, 13.85, 17.2], [-7.88, 10.77, 17.74], [1.17, 2.52, 18.26], [-6.18, 10.08, 18.6], [2.87, 3.21, 19.12], [0.18, 1.26, 19.61], [0.22, 3.77, 19.84], [-7.25, 10.91, 20.3], [-6.15, 12.55, 20.91], [-8.88, 10.13, 21.19], [2.43, 3.48, 21.87], [-5.28, 11.16, 22.22], [-5.15, 13.59, 22.75], [-8.07, 11.03, 22.97], [0.37, 1.93, 23.84], [-6.66, 9.68, 23.49], [1.58, 3.33, 24.68], [4.13, 5.68, 24.79], [0.01, 3.82, 6.88], [2.46, 6.16, 7.07], [1.2, 7.57, 7.81], [3.79, 4.99, 8.0], [-2.29, 3.43, 8.68], [0.08, 6.32, 8.93], [0.11, 8.83, 9.47], [2.74, 5.88, 9.81], [-1.2, 2.52, 10.41], [1.18, 5.01, 10.73], [-2.84, 3.27, 11.3], [-0.18, 1.26, 11.72], [-0.19, 3.77, 12.03], [2.15, 5.73, 12.52], [1.17, 7.56, 13.04], [3.85, 5.04, 13.38], [-2.15, 3.21, 13.89], [0.2, 6.3, 14.43], [0.2, 8.82, 14.59], [2.87, 5.73, 15.13], [-1.17, 2.52, 15.65], [1.17, 5.04, 15.99], [-2.87, 3.21, 16.51], [-0.2, 1.26, 17.04], [-0.2, 3.78, 17.2], [2.15, 5.73, 17.74], [1.17, 7.56, 18.26], [3.85, 5.04, 18.6], [-2.15, 3.21, 19.12], [0.18, 6.3, 19.63], [0.19, 8.81, 19.88], [2.8, 5.8, 20.27], [-1.17, 2.51, 20.86], [1.19, 5.03, 21.22], [-2.86, 3.23, 21.74], [-0.35, 1.12, 22.12], [-0.13, 3.68, 22.48], [2.18, 5.77, 22.92], [1.32, 7.52, 23.56], [3.19, 4.24, 23.71], [-1.9, 3.18, 24.23], [0.41, 6.03, 24.72], [-2.05, 6.48, 37.89], [0.63, 3.81, 37.63], [-1.99, 3.91, 37.02], [-7.79, 12.24, 36.07], [-0.44, 2.33, 35.51], [-1.37, 5.79, 35.19], [-7.61, 12.06, 33.34], [-1.01, 2.89, 33.12], [-1.17, 5.58, 32.53], [0.54, 1.35, 31.48], [0.38, 4.03, 30.9], [-3.08, 4.97, 30.68], [0.83, 1.15, 28.78], [-0.1, 4.56, 28.56], [-2.92, 4.73, 27.98], [1.49, 3.1, 26.85], [-1.18, 3.25, 26.59], [-2.25, 6.45, 26.13], [-5.82, 12.78, 37.89], [-3.13, 10.11, 37.63], [-5.75, 10.2, 37.02], [-1.52, 8.46, 36.07], [-4.2, 8.62, 35.51], [-5.13, 12.09, 35.19], [-1.34, 8.28, 33.34], [-4.77, 9.19, 33.12], [-4.93, 11.88, 32.53], [-3.22, 7.64, 31.48], [-3.38, 10.33, 30.9], [-6.81, 11.27, 30.68], [-3.05, 7.37, 28.77], [-3.81, 10.82, 28.49], [-6.58, 11.11, 27.98], [-2.37, 9.13, 26.84], [-5.06, 9.52, 26.5], [-5.85, 12.97, 26.11], [0.45, 9.0, 37.89], [3.14, 6.33, 37.63], [0.52, 6.42, 37.02], [-5.28, 14.76, 36.07], [2.07, 4.85, 35.51], [1.14, 8.31, 35.19], [-5.1, 14.58, 33.34], [1.5, 5.41, 33.12], [1.34, 8.1, 32.53], [3.04, 3.86, 31.48], [2.88, 6.55, 30.9], [-0.57, 7.49, 30.68], [3.33, 3.68, 28.77], [2.36, 7.08, 28.6], [-0.39, 7.25, 27.98], [3.99, 5.61, 26.89], [1.21, 5.78, 26.49], [0.33, 8.99, 26.08], [-8.32, 10.26, 37.89], [-5.64, 7.59, 37.63], [-3.25, 12.72, 37.02], [-4.03, 5.94, 36.07], [-1.69, 11.14, 35.51], [-7.64, 9.57, 35.19], [-3.85, 5.76, 33.34], [-2.26, 11.71, 33.12], [-7.43, 9.36, 32.53], [-0.72, 10.16, 31.48], [-5.89, 7.81, 30.9], [-4.32, 13.8, 30.67], [-0.54, 9.9, 28.76], [-6.44, 8.31, 28.57], [-4.06, 13.62, 27.95], [-4.96, 6.73, 26.86], [-2.64, 11.79, 26.33], [-8.33, 10.5, 26.13]], "largest_force_eV_per_A": 0.026}, "notes_on_the_results": {"warnings": ["HfO₂'s bare levels, and so the dipole, are those of its partly filled plane, and may be far from a real surface's. So may the line-up, where the crystals hardly bond.", "TaAs₂ has few states at its Fermi level, which its faces, strain or doping can therefore move, and it's calculated without spin–orbit coupling.", "The joined cell has rearranged, moving an atom of O in HfO₂ by 1.3 Å, and another search could end elsewhere."]}, "run_times": ["structure search with the learned potential PET-MAD and D3 (240 atoms): 616 s on 16 vCPUs (AMD EPYC).", "r²SCAN+rVV10 potentials and edges of a bulk crystal in our DFT code (12 atoms): 10 s on 16 vCPUs (Intel Xeon).", "HSE06 band edges of a bulk crystal in our DFT code (12 atoms): 11 s on 16 vCPUs (AMD EPYC).", "r²SCAN+rVV10 relaxation of a slab in our DFT code, 3 runs (72 to 240 atoms): 108 to 1,430 s each on 16 vCPUs (AMD EPYC).", "r²SCAN+rVV10 single point of a slab in our DFT code, 2 runs (168 to 240 atoms): 299 to 872 s each on 60 vCPUs (Intel Xeon).", "r²SCAN+rVV10 single point of a slab in our DFT code (72 atoms): 162 s on 16 vCPUs (AMD EPYC)."]}